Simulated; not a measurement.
{"series": "Local modes of B_Si in β-Si₃N₄, by charge", "what_changes": "the charge", "about": "These values are gathered from the members' own records, and the series may have further members that aren't given here. A pair of members is compared in the methods that have both. The methods disagree on it if two put it in opposite orders, each by more than any stated margin, and it's otherwise too close to tell if one is within that margin. Signs are counted likewise. A percentage is null where the mean size is within the margin. Agreement between methods doesn't show that they're right.", "quantities": [{"quantity": "the harmonic wavenumber of the highest local vibrational mode of the defect's light atoms and their neighbours, in cm⁻¹", "methods_and_checks": ["Plane-wave PAW DFT in VASP, by finite displacements, in cells of 64 to 224 sites. Each method relaxes the defect itself, on one fixed lattice. A mode counts as local only outside the host's phonon bands, so a defect with none may still vibrate faster than one whose mode lies in a gap between them. Another method's value is for the mode that is highest in r²SCAN, though it may not be that method's own highest. It's r²SCAN's value times their ratio, which may be from a smaller cell or fewer k-points. A small v is a vacancy. For modes of heavier atoms, r²SCAN passed a check against 45 measured lines in semiconductors, with none in an oxide. It found no mode for one. Its harmonic values of the rest were 2.0% off on average and 9% at worst, and its changes between defects in one host were 8% off, with the right sign in 269 of the 270 that were over 3%. HSE06 was about 2% off, and PBEsol and RPBE 3 to 4% too low."], "members": [{"member": "-1", "note": "In r²SCAN it lies in the gap between the host's phonon bands, from 735 to 854 cm⁻¹. It's mostly a motion of the atoms about the light ones.", "r²SCAN": 806.0, "HSE06": 818.0, "PBEsol": 820.0, "RPBE": 821.0}, {"member": "0", "note": "In r²SCAN it lies in the gap between the host's phonon bands, from 735 to 854 cm⁻¹. The light atom with the largest share is B (19%), which is nearest to N at 1.58 Å and N at 1.59 Å.", "r²SCAN": 825.0, "HSE06": 848.0, "PBEsol": 818.0, "RPBE": 825.0}], "agreement": {"margin": 10.0, "all methods": {"on_each_member's_sign": {"agree": 2, "disagree": 0}, "on_each_pair's_order": {"agree": 0, "disagree": 0, "too_close_to_tell": 1}}, "HSE06 against r²SCAN": {"on_each_member's_sign": {"agree": 2, "disagree": 0}, "on_each_pair's_order": {"agree": 1, "disagree": 0}, "mean_difference": 17.5, "mean_absolute_difference_as_percent_of_the_mean_size": 2.1, "mean_absolute_difference_in_changes_between_members_as_percent_of_their_mean_size": 57.9}, "PBEsol against r²SCAN": {"on_each_member's_sign": {"agree": 2, "disagree": 0}, "on_each_pair's_order": {"agree": 0, "disagree": 0, "too_close_to_tell": 1}, "mean_difference": 3.5, "mean_absolute_difference_as_percent_of_the_mean_size": 1.3, "mean_absolute_difference_in_changes_between_members_as_percent_of_their_mean_size": 110.5}, "RPBE against r²SCAN": {"on_each_member's_sign": {"agree": 2, "disagree": 0}, "on_each_pair's_order": {"agree": 0, "disagree": 0, "too_close_to_tell": 1}, "mean_difference": 7.5, "mean_absolute_difference_as_percent_of_the_mean_size": 0.9, "mean_absolute_difference_in_changes_between_members_as_percent_of_their_mean_size": 78.9}}}]}